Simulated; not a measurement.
{"property": "segregation of a dopant, solute or vacancy to a planar fault", "host": "Ru", "host_structure": "hcp", "fault": "top of the slip by 1/3[-1 2 -1 0] on (1 0 -1 0)", "guest": "V on a site of Ru", "series": ["Guests on sites of Ru at the top of the slip by 1/3[-1 2 -1 0] on (1 0 -1 0) in hcp Ru"], "definition": "A segregation energy is that of the cell with the guest at a site, less that with it at the reference, 10.2 Å from the fault's middle. A negative one means that the fault binds the guest. The crystal has slipped by 0.40 of the vector, where its energy is highest, so a negative one lowers the barrier to slip.", "method": "r²SCAN, with plane waves and PAW, in a fixed periodic cell of 144 sites, in which the faults lie 21 Å apart and the guest 10.1 Å from its images. The learned potential PET-MAD, which knows no charge, relaxed 15 starts, with the guest or its neighbours pushed off each site. r²SCAN relaxed every atom, from each ideal site, keeping each start's symmetry, with each atomic plane's centre held sideways. The plane waves faded out smoothly about a cutoff of 450 eV, with Gaussian smearing of 0.2 eV, and energies are taken to zero width. It was relaxed on 4×4×1 k-points, and its energy is on 6×6×2. The DFT code's search for lower electronic states ran on each final structure, on the coarser mesh, and included magnetic ones. PBEsol and RPBE repeated the main sites as single points on r²SCAN's structures, at 360 and 360 eV. The structures were scaled by 0.996 for PBEsol and 1.011 for RPBE, which brings the pure host to that functional's own volume. There is no spin–orbit coupling, and no vibration or temperature. Neighbours are listed out to 3.22 Å, or to 1.22 times the nearest one's distance if that is more.", "known_errors": "These segregation energies haven't been checked against measurements. Wider or longer cells, or denser k-meshes, moved the energies of ten substitutional solutes in nonmagnetic elemental metals by 0.005 eV (5%) on average, and at most by 0.02. Larger cells weren't tried in compounds. A search with three times the starts and no symmetry changed one of 13 cases drawn at random, none of them an interstitial, by over 0.01 eV. That was Ni in TiN, by 0.06, which can leave its site in several directions. A metal's expansion is an estimate, corrected by the finer mesh's stress and a guessed stiffness, and can differ by 0.05 Å from its relaxed structure's.", "doubts": ["Some of these results are doubtful; see the notes after them."], "segregation_energy_on_the_site_nearest_the_fault's_middle_eV": {"r2SCAN": -0.15, "PBEsol": -0.132, "RPBE": -0.128}, "agreement": "The methods agree on the sign. They span 0.022, or 16% of their mean size.", "lowest_site_near_the_fault": {"height_ang": -1.73, "segregation_energy_eV": {"r2SCAN": -0.275, "PBEsol": -0.252, "RPBE": -0.235}}, "sites": [{"height_ang": -0.83, "segregation_energy_eV": {"r2SCAN": -0.15, "PBEsol": -0.132, "RPBE": -0.128}, "r2SCAN": {"without_the_guest": {"neighbours_ang": "1 Ru at 2.570, 4 Ru at 2.678, 2 Ru at 2.704, 2 Ru at 2.724, 2 Ru at 2.911, 2 Ru at 3.152", "bader_charge_e": 0.0}, "neighbours_ang": "1 Ru at 2.489, 3 Ru at 2.660, 2 Ru at 2.696, 1 Ru at 2.745, 2 Ru at 2.761, 2 Ru at 2.929, 2 Ru at 3.107", "move_off_the_site_ang": 0.05, "bader_charge_e": 1.17, "segregation_on_the_coarser_mesh_eV": -0.147}}, {"height_ang": -1.73, "segregation_energy_eV": {"r2SCAN": -0.275, "PBEsol": -0.252, "RPBE": -0.235}, "r2SCAN": {"without_the_guest": {"neighbours_ang": "1 Ru at 2.570, 2 Ru at 2.589, 2 Ru at 2.639, 4 Ru at 2.678, 2 Ru at 2.704", "bader_charge_e": 0.0}, "neighbours_ang": "1 Ru at 2.510, 2 Ru at 2.562, 1 Ru at 2.650, 3 Ru at 2.665, 2 Ru at 2.690, 2 Ru at 2.706", "move_off_the_site_ang": 0.01, "bader_charge_e": 1.15, "segregation_on_the_coarser_mesh_eV": -0.283}}, {"height_ang": -3.2, "segregation_energy_eV": {"r2SCAN": -0.139}, "r2SCAN": {"without_the_guest": {"neighbours_ang": "2 Ru at 2.589, 4 Ru at 2.647, 2 Ru at 2.704, 4 Ru at 2.725", "bader_charge_e": 0.01}, "neighbours_ang": "2 Ru at 2.545, 4 Ru at 2.654, 1 Ru at 2.679, 1 Ru at 2.684, 2 Ru at 2.704, 2 Ru at 2.763", "move_off_the_site_ang": 0.05, "bader_charge_e": 1.17, "segregation_on_the_coarser_mesh_eV": -0.153}}, {"height_ang": -8.68, "segregation_energy_eV": {"r2SCAN": -0.055}, "r2SCAN": {"without_the_guest": {"neighbours_ang": "6 Ru at 2.642, 2 Ru at 2.696, 4 Ru at 2.704", "bader_charge_e": 0.0}, "neighbours_ang": "4 Ru at 2.630, 2 Ru at 2.635, 2 Ru at 2.689, 4 Ru at 2.704", "move_off_the_site_ang": 0.0, "bader_charge_e": 1.17, "segregation_on_the_coarser_mesh_eV": -0.049}}, {"height_ang": 10.25, "role": "the reference", "stands_at_eV": 0.0, "r2SCAN": {"without_the_guest": {"neighbours_ang": "6 Ru at 2.642, 6 Ru at 2.705", "bader_charge_e": 0.0}, "neighbours_ang": "6 Ru at 2.630, 4 Ru at 2.702, 2 Ru at 2.707", "move_off_the_site_ang": 0.0, "bader_charge_e": 1.17}}], "relaxation_volume_at_the_reference_from_the_cell's_pressure_r2SCAN_ang3": -0.4, "clean_fault_r2SCAN": {"energy_mJ_per_m2": 1213, "expansion_along_the_normal_ang": 0.19, "volume_for_each_site_ang3": 13.62}, "perfect_crystal_r2SCAN": {"space_group": "P6_3/mmc (194)", "unstrained_cell_to_which_the_indices_refer": {"a_ang": 2.704, "b_ang": 2.704, "c_ang": 4.263, "alpha": 90.0, "beta": 90.0, "gamma": 120.0}, "bulk_modulus_at_fixed_shape_and_sites_GPa": 338}, "structures_r2SCAN": {"about": "The atoms are those nearest the guest, in Å from it, with z along the fault's normal.", "cell_ang": [[5.409, -8.525, 0.0], [5.409, 8.525, 0.0], [0.27, 0.0, 21.272]], "at_a_height_of_-0.83_ang": ["V 0.000 0.000 0.000", "Ru 0.230 0.000 2.479", "Ru 1.308 2.120 -0.931", "Ru 2.660 0.000 -0.036", "Ru 1.308 -2.120 -0.931", "Ru -1.369 2.130 -0.928", "Ru -1.369 -2.130 -0.928", "Ru -2.745 0.000 -0.042", "Ru -1.368 0.000 -2.398", "Ru 1.315 0.000 -2.428", "Ru -1.117 2.170 1.619", "Ru -1.117 -2.170 1.619", "Ru 1.597 2.118 1.618", "Ru 1.597 -2.118 1.618", "Ru -2.446 0.000 2.511", "Ru -0.031 2.126 -3.197", "Ru -0.031 -2.126 -3.197", "Ru 2.954 0.000 2.514", "Ru -0.038 4.251 -0.041", "Ru -0.038 -4.251 -0.041", "Ru 0.241 2.131 3.977", "Ru 0.241 -2.131 3.977", "Ru 4.026 -2.133 -0.928", "Ru 4.026 2.133 -0.928", "Ru -3.814 -2.113 1.628", "Ru -3.814 2.113 1.628", "Ru 2.676 2.131 -3.198", "Ru 2.676 -2.131 -3.198", "Ru 4.025 0.000 -2.396", "Ru -2.733 -2.130 -3.197"], "at_the_reference": ["V 0.000 0.000 0.000", "Ru -1.346 -2.121 0.776", "Ru -1.346 2.121 0.776", "Ru 1.346 -2.120 0.777", "Ru 1.346 2.120 0.777", "Ru 0.000 -2.124 -1.553", "Ru 0.000 2.124 -1.553", "Ru -1.358 0.000 -2.333", "Ru 1.358 0.000 -2.333", "Ru 1.346 0.000 2.346", "Ru -1.345 0.000 2.346", "Ru 2.707 0.000 -0.005", "Ru -2.707 0.000 -0.005", "Ru 0.000 -2.127 3.122", "Ru 0.000 2.127 3.122", "Ru 2.703 -2.131 -1.558", "Ru 2.703 2.131 -1.558", "Ru -2.703 -2.131 -1.558", "Ru -2.703 2.131 -1.558", "Ru 0.000 4.245 0.004", "Ru 0.000 -4.245 0.004", "Ru -1.351 -2.131 -3.895", "Ru -1.351 2.131 -3.895", "Ru 1.351 -2.131 -3.895", "Ru 1.351 2.131 -3.895", "Ru 4.057 -2.134 0.780", "Ru 4.057 2.134 0.780", "Ru 2.704 -2.131 3.127", "Ru 2.704 2.131 3.127", "Ru -2.704 -2.130 3.127"]}, "notes_on_the_results": {"doubts": ["The two farthest sites differ by 0.055 eV, or 20% of the largest energy near the fault, so the reference is that uncertain."]}, "run_times": ["r²SCAN relaxation of the perfect crystal, in the DFT code (2 atoms): 19 s on 8 vCPUs (AMD EPYC).", "r²SCAN single points of the perfect crystal, in the DFT code (18 atoms): 277 s on 8 vCPUs (AMD EPYC).", "r²SCAN relaxations and single points along a slip, in the DFT code (18 atoms): 1,127 s on 16 vCPUs (AMD EPYC).", "a search of a guest's sites and forms on the learned potential PET-MAD (144 atoms): 45 s on 16 vCPUs (AMD EPYC).", "r²SCAN runs of the wide cell without a guest, in the DFT code, 2 runs (144 atoms): 160 to 1,258 s each on 16 vCPUs (AMD EPYC).", "r²SCAN relaxation and single point of a guest at one site, in the DFT code (144 atoms): 2,079 s on 32 vCPUs (Intel Xeon).", "r²SCAN relaxation and single point of a guest at one site, in the DFT code, 5 runs (144 atoms): 3,717 to 4,177 s each on 16 vCPUs (AMD EPYC).", "PBEsol search for the perfect crystal's volume, in the DFT code (2 atoms): 7 s on 8 vCPUs (AMD EPYC).", "PBEsol single points on r²SCAN's structures, in the DFT code, 3 runs (144 atoms): 1,007 to 1,177 s each on 16 vCPUs (AMD EPYC).", "RPBE search for the perfect crystal's volume, in the DFT code (2 atoms): 9 s on 8 vCPUs (AMD EPYC).", "RPBE single points on r²SCAN's structures, in the DFT code, 3 runs (144 atoms): 890 to 1,000 s each on 16 vCPUs (AMD EPYC, Intel Xeon)."]}